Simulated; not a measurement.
{"material": "Cmcm BaPd(010) on P3₁21 Te(10-10)", "family": "metals on semiconductors and insulators", "design": {"substrate": "Te", "film": "BaPd", "fit": 1}, "method": "One abrupt interface between two stoichiometric slabs in vacuum, at 0 K, with the film strained to the substrate. Indices are on the axes of each space group's standard setting. Each crystal was relaxed beforehand in r²SCAN+rVV10 in VASP. The learned potential PET-MAD ranked its faces and endings, and with D3 chose the arrangement, and but for magnetic metals and some other magnets set the film's thinning and inner displacements and each slab's far face, which DFT holds as they are. r²SCAN+rVV10 in our DFT code (PAW, 480 eV, dipole correction) relaxed up to 6 Å on each side of the interface, and the same atoms of each slab alone, for up to three pairs of endings. The values are those of the pair with the highest work of separation less the cost of its two cuts, which is the potential's less what the bare slabs gain in DFT. Band edges are those of the unstrained bulk crystals in HSE06, plus any spin–orbit shift from r²SCAN in VASP, lined up by the atoms' potentials in each slab's middle, and followed to the interface along any field there.", "check_against_measurements": {"summary": "The barriers were compared with published measurements on 249 pairs, whatever face was measured and with a pair's two barriers related by its measured gap, and were 0.45 eV off for electrons and 0.53 for holes (root mean square), with the largest misses on wide gaps. Their differences between two substrates under one metal beat predicting none, though for electrons only narrowly without the gaps of over 5 eV, but those between two metals on one substrate didn't: they were 0.44 eV off against 0.38, though 70% of those measured at 0.2 eV or more had the right sign. The works were compared with those of 62 pairs, mostly from liquid drops on ceramics or glass and then raised by 28% (the median by which the solid metals' calculated surface energies exceed their liquids' measured surface tensions), and were 0.76 J/m² too high on average, most of all on nitrides, SiC and diamond, and their differences were worse than predicting none (1.04 against 0.54 J/m²). The dipole is unchecked. Where two metals' barriers were calculated to differ by 0.65 eV or more, the measured difference was typically a third of that, so a ranking of metals is the calculation's, and may not hold in real contacts. The 25 electron barriers that were calculated at 0.6 eV or less, with 1.5 eV or more for holes, were 0.5 eV too low on average. About a fifth of the library was added after this comparison: most of its magnets, ordered alloys and semimetals, every crystal of over 24 atoms, and those with Pr, Nd or a noble gas. Eleven electron barriers with those metals, seven of them Cr's, were then 0.77 eV off, or 0.43 without Cr on BN, which was 2.2 eV too low. Three more were stopped unfinished.", "properties": {"electron barrier": {"bar": "missed, with an error in a change of substrate of 0.63 eV, against a bar of 0.40 and 1.31 for predicting no change", "least_change_taken_as_resolved": "0.65 eV"}, "hole barrier": {"bar": "missed, with an error in a change of substrate of 0.80 eV, against a bar of 0.40 and 1.71 for predicting no change", "least_change_taken_as_resolved": "0.8 eV"}}, "failed": {"a barrier's change between two metals on one substrate": "an error of 0.44 eV, against a bar of 0.40 and 0.38 for predicting no change", "work of separation": "an error in a change of 1.04 J/m², against a bar of 0.45 and 0.54 for predicting no change"}}, "known_limit": "Against measurements of liquid metals on crystals with a gap, this method's works of separation did worse than predicting no change. They are those of ideal, clean faces, and can be many times the measured ones, above all on diamond, SiC and nitrides.", "warnings": ["Nothing tests how far the two crystals would react in time, or whether this interface could be grown. Other faces, endings or oxygen contents can give very different values."], "caution": "Some of these results are doubtful; see the notes after them.", "substrate": {"formula": "Te", "space_group": "P3_121", "lattice_lengths_A": [4.467, 4.467, 5.95], "face": "(10-10)", "cells_in_the_ending": 1, "outer_planes_before_relaxing": "Te, Te at 1.0 Å, Te at 2.1 Å", "hse06_gap_eV": 0.41, "r2scan_rvv10_gap_without_spin_orbit_coupling_eV": 0.34, "spin_orbit_coupling_included": true, "bare_ionisation_energy_eV": 4.7, "bare_electron_affinity_eV": 4.29}, "film": {"formula": "BaPd", "space_group": "Cmcm", "lattice_lengths_A": [4.395, 11.812, 4.611], "face": "(010)", "cells_in_the_ending": 1, "outer_planes_before_relaxing": "Ba, Pd at 0.8 Å, Pd at 2.5 Å", "on_the_relaxed_bare_face": "each element's outermost atom lies at a depth of 0.0 Å for Ba and 1.0 Å for Pd", "note": "The lattice lengths are the unstrained crystal's, and the bare levels the strained film's.", "bare_work_function_eV": 2.19}, "fit": "4 cells of BaPd(010) on 3 of Te(10-10), with [001] along [1-210], in 79.7 Å² and 86 atoms; the film is strained by +1.6% and −3.1% in the plane and +1.5% along its normal", "values": {"electron_barrier_eV": 0.37, "hole_barrier_eV": 0.04, "work_of_separation_J_per_m2": 1.8, "shortest_distance_across_A": 2.63, "interface_dipole_eV": -2.47}, "standard_errors": {}, "definitions": {"electron_barrier_eV": "The substrate's conduction edge less the Fermi level.", "hole_barrier_eV": "The Fermi level less the substrate's valence edge.", "work_of_separation_J_per_m2": "The energy to part the interface into two relaxed slabs, with the film still strained.", "shortest_distance_across_A": "The shortest distance between an atom of the substrate and one of the film.", "interface_dipole_eV": "How far joining raises the film's levels against the substrate's, from where a common vacuum level puts them."}, "search": ["the learned potential PET-MAD, with D3's dispersion, relaxed 32 placings, and has a work of separation of 1.99 J/m² for this one", "Te ends, before relaxing and in one cell of its face, in Te, Te at 1.0 Å, Te at 2.1 Å", "BaPd ends, before relaxing and in one cell of its face, in Ba, Pd at 0.8 Å, Pd at 2.5 Å"], "other_endings": [], "bonding": "shortest distance across 2.63 Å (Pd–Te, the film's atom first); contacts within 1.17 times their covalent radii and 0.7 Å of both atoms' shortest: Pd–Te 5.0 per nm² at 2.63–2.70 Å, Ba–Te 15.1 per nm² at 3.32–3.71 Å", "structure": {"cell_A": [[4.467, 0.0, 0.0], [0.0, 17.851, 0.0], [0.0, 0.0, 48.0]], "symbols": "Te Te Te Te Te Te Te Te Te Te Te Te Te Te Te Te Te Te Te Te Te Te Te Te Te Te Te Te Te Te Te Te Te Te Te Te Te Te Te Te Te Te Te Te Te Te Te Te Te Te Te Te Te Te Ba Pd Pd Ba Ba Pd Pd Ba Ba Pd Pd Ba Ba Pd Pd Ba Ba Pd Pd Ba Ba Pd Pd Ba Ba Pd Pd Ba Ba Pd Pd Ba", "substrate_atoms": 54, "positions_from_the_learned_potential_A": [[2.75, 17.74, 7.36], [1.07, 1.9, 8.28], [2.82, 3.88, 9.39], [0.57, 17.84, 11.28], [3.28, 1.98, 12.3], [0.59, 3.97, 13.32], [2.83, 0.0, 15.14], [1.05, 1.98, 16.16], [2.83, 3.97, 17.19], [0.59, 0.0, 19.01], [3.28, 1.98, 20.03], [0.59, 3.97, 21.06], [2.83, 0.0, 22.87], [1.05, 1.98, 23.9], [2.83, 3.98, 25.09], [0.51, 17.28, 26.71], [2.8, 0.91, 27.79], [0.39, 2.1, 30.01], [2.75, 5.84, 7.36], [1.07, 7.85, 8.28], [2.82, 9.83, 9.39], [0.57, 5.94, 11.28], [3.28, 7.93, 12.3], [0.59, 9.92, 13.32], [2.83, 5.95, 15.14], [1.05, 7.93, 16.16], [2.83, 9.92, 17.19], [0.59, 5.95, 19.01], [3.28, 7.93, 20.03], [0.59, 9.92, 21.06], [2.83, 5.95, 22.87], [1.05, 7.93, 23.9], [2.76, 9.94, 24.92], [1.35, 5.1, 27.2], [0.35, 6.81, 29.63], [0.38, 11.15, 29.95], [2.75, 11.79, 7.36], [1.07, 13.8, 8.28], [2.82, 15.78, 9.39], [0.57, 11.89, 11.28], [3.28, 13.88, 12.3], [0.59, 15.87, 13.32], [2.83, 11.9, 15.14], [1.05, 13.88, 16.16], [2.83, 15.87, 17.19], [0.59, 11.9, 19.01], [3.28, 13.88, 20.03], [0.59, 15.87, 21.06], [2.83, 11.9, 22.87], [1.05, 13.88, 23.9], [2.88, 15.86, 24.87], [0.36, 12.26, 26.98], [2.72, 13.9, 27.85], [0.37, 15.49, 29.92], [0.37, 2.09, 40.64], [2.6, 17.71, 39.66], [0.37, 17.72, 38.1], [2.6, 2.09, 37.27], [0.37, 17.74, 34.72], [2.59, 2.1, 34.13], [0.35, 2.12, 32.64], [2.6, 4.51, 30.62], [0.37, 6.55, 40.64], [2.6, 4.32, 39.66], [0.37, 4.33, 38.1], [2.6, 6.56, 37.27], [0.37, 4.39, 34.53], [2.61, 6.57, 33.9], [0.37, 6.59, 32.32], [2.6, 8.88, 31.04], [0.37, 11.02, 40.64], [2.6, 8.78, 39.66], [0.37, 8.79, 38.1], [2.6, 11.02, 37.27], [0.38, 8.72, 34.62], [2.6, 11.0, 34.13], [0.37, 11.02, 32.64], [2.6, 13.28, 31.28], [0.37, 15.48, 40.64], [2.6, 13.25, 39.66], [0.37, 13.26, 38.1], [2.6, 15.48, 37.27], [0.37, 13.24, 34.75], [2.6, 15.5, 34.13], [0.37, 15.47, 32.6], [2.61, 17.72, 31.18]], "relaxed_positions_A": [[2.75, 17.74, 7.36], [1.07, 1.9, 8.28], [2.82, 3.88, 9.39], [0.57, 17.84, 11.28], [3.28, 1.98, 12.3], [0.59, 3.97, 13.32], [2.83, 0.0, 15.14], [1.05, 1.98, 16.16], [2.83, 3.97, 17.19], [0.59, 0.0, 19.01], [3.28, 1.98, 20.03], [0.59, 3.97, 21.06], [2.83, 0.0, 22.87], [1.05, 1.98, 23.9], [2.84, 3.97, 25.07], [0.58, 17.26, 26.67], [2.89, 0.91, 27.78], [0.39, 2.1, 29.98], [2.75, 5.84, 7.36], [1.07, 7.85, 8.28], [2.82, 9.83, 9.39], [0.57, 5.94, 11.28], [3.28, 7.93, 12.3], [0.59, 9.92, 13.32], [2.83, 5.95, 15.14], [1.05, 7.93, 16.16], [2.83, 9.92, 17.19], [0.59, 5.95, 19.01], [3.28, 7.93, 20.03], [0.59, 9.92, 21.06], [2.83, 5.95, 22.87], [1.05, 7.93, 23.9], [2.78, 9.95, 24.92], [1.36, 5.13, 27.12], [0.35, 6.83, 29.64], [0.38, 11.11, 29.96], [2.75, 11.79, 7.36], [1.07, 13.8, 8.28], [2.82, 15.78, 9.39], [0.57, 11.89, 11.28], [3.28, 13.88, 12.3], [0.59, 15.87, 13.32], [2.83, 11.9, 15.14], [1.05, 13.88, 16.16], [2.83, 15.87, 17.19], [0.59, 11.9, 19.01], [3.28, 13.88, 20.03], [0.59, 15.87, 21.06], [2.83, 11.9, 22.87], [1.05, 13.88, 23.9], [2.93, 15.84, 24.86], [0.39, 12.12, 26.9], [2.89, 13.82, 27.73], [0.37, 15.46, 29.97], [0.36, 2.09, 40.73], [2.59, 17.7, 39.75], [0.36, 17.71, 38.19], [2.6, 2.09, 37.36], [0.36, 17.72, 34.79], [2.58, 2.08, 34.09], [0.36, 2.09, 32.61], [2.6, 4.52, 30.57], [0.36, 6.55, 40.73], [2.59, 4.32, 39.75], [0.36, 4.33, 38.19], [2.6, 6.55, 37.36], [0.36, 4.37, 34.58], [2.6, 6.58, 33.86], [0.36, 6.58, 32.33], [2.6, 8.87, 31.07], [0.36, 11.01, 40.73], [2.59, 8.78, 39.75], [0.36, 8.79, 38.19], [2.6, 11.01, 37.36], [0.37, 8.74, 34.71], [2.6, 11.01, 34.14], [0.37, 10.99, 32.65], [2.6, 13.25, 31.26], [0.36, 15.48, 40.73], [2.59, 13.24, 39.75], [0.36, 13.25, 38.19], [2.6, 15.48, 37.36], [0.37, 13.23, 34.81], [2.61, 15.48, 34.14], [0.4, 15.46, 32.64], [2.61, 17.69, 31.17]], "largest_force_eV_per_A": 0.04}, "notes_on_the_results": {"warnings": ["The joined cell has rearranged, moving an atom of Te in Te by 2.7 Å, and another search could end elsewhere.", "The crystals have begun to react or mix, and the values include that. These atoms have lost at least half of their shortest bonds to their own crystal, and are bonded to the other: 3 Te of Te (from Te to Pd)."]}, "run_times": ["structure search with the learned potential PET-MAD and D3 (86 atoms): 149 s on 16 vCPUs (Intel Xeon).", "r²SCAN+rVV10 potentials and edges of a bulk crystal in our DFT code (3 atoms): 4 s on 16 vCPUs (AMD EPYC).", "HSE06 band edges of a bulk crystal in our DFT code (3 atoms): 7 s on 16 vCPUs (AMD EPYC).", "r²SCAN+rVV10 relaxation of a slab in our DFT code, 2 runs (54 to 86 atoms): 157 to 571 s each on 16 vCPUs (Intel Xeon).", "r²SCAN+rVV10 single point of a slab in our DFT code, 2 runs (54 to 86 atoms): 140 to 493 s each on 16 vCPUs (Intel Xeon).", "r²SCAN+rVV10 relaxation of a slab in our DFT code (32 atoms): 67 s on 16 vCPUs (Intel Xeon).", "r²SCAN+rVV10 single point of a slab in our DFT code (32 atoms): 220 s on 16 vCPUs (Intel Xeon)."]}